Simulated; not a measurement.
{"series": "Pairs of an interstitial O with a defect on a site of Zr in monoclinic ZrO2, at the charge +1", "what_changes": "the partner", "about": "These values are gathered from the members' own records, and the series may have further members that aren't given here. A pair of members is compared in the methods that have both. The methods disagree on it if two put it in opposite orders, each by more than any stated margin, and it's otherwise too close to tell if one is within that margin. Signs are counted likewise. A percentage is null where the mean size is within the margin. Agreement between methods doesn't show that they're right.", "quantities": [{"quantity": "the relaxation volume with the Fermi level tied to the conduction band's edge, in Å³", "methods_and_checks": ["Plane-wave PAW DFT, from supercells' stresses, with each method on its own lattice. Against measurements, and as a share of their mean size, HSE06 missed the volumes of 12 dopants in Si, Ge, GaAs and diamond by 20% on average, the pressure shifts of 16 levels in Si, Ge, GaAs and InP by 19%, and the traceless dipoles of 6 defects in Si and diamond by 26%, with every clear sign right. Most of those levels' shifts are largely the band's own. No other host was checked, and so no oxide or nitride."], "members": [{"member": "Ge on a site of Zr", "HSE06": 1.9, "DD-r²SCAN": 0.8, "r²SCAN": 0.4}, {"member": "Si on a site of Zr", "HSE06": -0.5, "DD-r²SCAN": 0.2, "r²SCAN": 0.0}, {"member": "Ti on a site of Zr", "HSE06": 0.9, "DD-r²SCAN": 3.0, "r²SCAN": 2.8}], "agreement": {"margin": 0.7, "all methods": {"on_each_member's_sign": {"agree": 1, "disagree": 0, "too_close_to_tell": 2}, "on_each_pair's_order": {"agree": 1, "disagree": 1, "too_close_to_tell": 1}}, "DD-r²SCAN against HSE06": {"on_each_member's_sign": {"agree": 2, "disagree": 0, "too_close_to_tell": 1}, "on_each_pair's_order": {"agree": 1, "disagree": 1, "too_close_to_tell": 1}, "mean_difference": 0.567, "mean_absolute_difference_as_percent_of_the_mean_size": 118.2, "mean_absolute_difference_in_changes_between_members_as_percent_of_their_mean_size": 133.3}, "r²SCAN against HSE06": {"on_each_member's_sign": {"agree": 1, "disagree": 0, "too_close_to_tell": 2}, "on_each_pair's_order": {"agree": 1, "disagree": 1, "too_close_to_tell": 1}, "mean_difference": 0.3, "mean_absolute_difference_as_percent_of_the_mean_size": 118.2, "mean_absolute_difference_in_changes_between_members_as_percent_of_their_mean_size": 141.7}}}]}